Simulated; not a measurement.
{"formula": "In2GeS4", "space_group": "Pnma", "property": "band gap", "method": {"name": "HSE06, without phonons or spin–orbit coupling, but for the values that name the coupling", "program": "dft", "known_error": "In our tests on 150 semiconductors to which it gave 1 to 4 eV, HSE06 missed the measured gap by 0.3 eV on average, and was up to about 1 eV too narrow in ionic ones."}, "structure": {"cell": {"a": 12.707, "b": 3.891, "c": 12.839}, "sites": [["In", "4c", 0.0711, 0.25, 0.0955], ["In", "4c", 0.1247, 0.25, 0.6371], ["Ge", "4c", 0.3189, 0.25, 0.8662], ["S", "4c", 0.0889, 0.25, 0.4478], ["S", "4c", 0.265, 0.25, 0.1877], ["S", "4c", 0.3803, 0.25, 0.4741], ["S", "4c", 0.4673, 0.25, 0.7421]], "relaxed_in": "r²SCAN", "starting_structure": "a guess, made by putting other elements into another crystal's structure, and relaxing or resizing it with learned potentials"}, "values": {"band_gap_eV": 1.29, "gap_type": "direct", "valence_top_at": "Γ", "conduction_bottom_at": "Γ", "least_direct_gap_eV": 1.29, "band_gap_with_spin_orbit_eV": 1.29}, "ground_state": {"method": "r²SCAN", "program": "dft", "energy_above_hull_meV_per_atom": 43, "band_gap_eV": 0.91, "magnetic_order": "none"}, "notes_on_the_results": {"notes": ["Spin–orbit coupling doesn't change the gap in r²SCAN on this structure, and so is taken not to change HSE06's."]}, "run_times": {"this_property": ["HSE06 single point (28 atoms, 24 k-points): 28 s on 32 vCPUs (AMD EPYC).", "r²SCAN+SOC single point with band energies (28 atoms, 32 k-points, with a search for the band edges over many further k-points): 34 s on 16 vCPUs (AMD EPYC).", "Together these used 24 vCPU-minutes.", "Of these, the runs added for a study of the band edges with spin–orbit coupling (methods run: r²SCAN+SOC) used 9.1 vCPU-minutes.", "A calculation may also rest on runs that weren't added for it."]}}